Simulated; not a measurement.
{"property": "ideal tensile strength", "host": "InP", "host_structure": "zinc-blende", "load": "tension along [1 1 1]", "guest": "Mn on 1 of 8 In sites", "cell": "In7MnP8", "series": ["The ideal strength of zinc-blende InP in tension along [1 1 1], with a guest on 1 of 8 In sites", "The ideal strength of zinc-blende InP in tension along [1 1 1], by its share of Mn on In sites"], "definition": "The crystal is stretched along [1 1 1], which is z, with its atoms and the other five stresses relaxed. The x axis is along [1 -1 0]. The guests form an ordered, neutral superlattice, whether or not so much would dissolve. Its planes of guests can set the peak, so a random solution's strength may be quite different. The ideal strength is the first peak of the true stress against the engineering strain, along a path that keeps the cell's periodicity and the symmetry that the load leaves. It is an upper bound for a crystal with no defects, and real ones usually fail far below it.", "method": "r²SCAN, PBEsol and RPBE each relaxed the crystal and followed its own path, in VASP 6.6.1 (a patched build), in a cell of 16 atoms with 216 k-points and Gaussian smearing of 0.1 eV. All values are from plane waves to 600 eV and the PAW datasets In_d_GW, Mn_sv_GW and P_h. Stresses were corrected for the basis's Pulay stress. An optimiser of ours relaxed whatever the load's symmetry leaves free, until what was left should change the stress by about 1% or 0.02 GPa, though a point, even the peak, can be some 6% high where the crystal is about to give way. The highest point was then nudged, within that symmetry, and relaxed again more tightly. A fall of under 2% or 0.1 GPa isn't counted as a peak. The peak is the highest calculated point, so its strain can be off by half a step, and its stress can be about 2% low. HSE06 is a single point at r²SCAN's peak, on 8 k-points. Its stress is the slope of its energy along that path, with r²SCAN's change to the finer mesh added, so it only estimates its own peak. The runs had collinear spin, from a moment on the guest. With no load, the cell was also relaxed from a shake, which found nothing over 0.015 eV lower. It was then relaxed with each unlike bond of the guest pulled open by 1 Å, which found nothing over 0.01 eV lower. The pure host's path, on its own usual k-mesh, was tested near its highest stress, and further back if it was unstable there. The test took the phonons by finite displacements (Phonopy), at the 16 wavevectors of a supercell of 32 atoms with 54 k-points, and long waves in every direction from the elastic constants under that stress. It misses instabilities at other wavevectors, and any that has healed by that strain. Wavevectors are in the conventional cell's reciprocal vectors. Gaps are those on the k-mesh. There is no spin–orbit coupling, zero-point motion or temperature.", "known_errors": "Values of this sort haven't been checked against measurements. In a sample of cases, a finer k-mesh with less smearing moved most peaks by under 1%, but several metals' by up to 7%. Where a curve pauses, the mesh can also decide whether that pause counts as the first peak, and so change the value severalfold. Single points in a second code, our DFT code, on the same structures gave most peak stresses within 2%, and all over 1 GPa within 6%. Where PBEsol's peak was estimated in the same way as HSE06's, as a test, it missed that functional's own by 1% at the median, but by over 10% in a few cases. With free carriers the first slope is less certain than the peak. On the finer mesh with less smearing it rose by 6% with B in Si, though it didn't move with Si in AlN.", "doubts": ["Some of these results are doubtful; see the notes after them."], "peak_stress_GPa": {"r2SCAN": 13.0, "PBEsol": 13.2, "RPBE": 9.69, "HSE06": 13.3}, "agreement": "The methods span 3.61 GPa, or 29% of their mean size.", "strain_at_the_peak_percent": {"r2SCAN": 17.5, "PBEsol": 19.1, "RPBE": 16.3}, "how_the_path_ends": {"r2SCAN, PBEsol and RPBE": "The stress passes through a smooth peak."}, "earlier_instability": "Whether a distortion that the path forbids sets in earlier wasn't tested. In r²SCAN, in the pure host, no tested phonon or long wave is clearly unstable at a strain of 15.0%, where the stress is 99% of its highest.", "pure_host_peak_stress_on_the_same_k_points_GPa": {"r2SCAN": 12.6, "PBEsol": 12.5, "RPBE": 9.3}, "change_from_the_pure_host_percent": {"r2SCAN": 3.0, "PBEsol": 5.4, "RPBE": 4.2}, "agreement_on_the_change": "The methods agree on the sign. They span 2.4 percentage points, or 57% of their mean size.", "unstrained_crystal": {"space_group": "F-43m (216)", "conventional_cell_to_which_the_indices_refer_as_a_mean_over_the_supercell": {"r2SCAN": {"a_ang": 5.857}, "PBEsol": {"a_ang": 5.812}, "RPBE": {"a_ang": 5.956}}, "volume_that_the_guest_adds_good_to_about_1_r2SCAN_ang3": -10.2, "guest_moment_r2SCAN_muB": 3.86, "structure_r2SCAN": {"cell_ang": [[-4.142, -2.391, 6.763], [4.142, -2.391, 6.763], [0.0, 4.782, 6.763]], "atoms_ang": ["P 0.000 0.000 2.430", "In 0.000 2.376 3.392", "P 0.000 2.491 5.953", "In 2.058 -1.188 3.392", "P 2.157 -1.246 5.953", "In 2.058 1.188 6.752", "P 2.073 1.197 9.298", "In -2.058 -1.188 3.392", "P -2.157 -1.246 5.953", "In -2.058 1.188 6.752", "P -2.073 1.197 9.298", "In 0.000 -2.376 6.752", "P 0.000 -2.394 9.298", "In 0.000 0.000 10.145", "P 0.000 0.000 12.684", "Mn 0.000 0.000 0.000"]}}, "path_r2SCAN": {"columns": ["strain_percent", "stress_GPa", "energy_meV_per_atom", "volume_change_percent", "strain_along_x_percent", "strain_along_y_percent", "the_Mn–P_bond_that_stretches_most_ang", "gap_eV", "moment_muB_per_cell"], "rows": ["0.0 | 0.0 | 0.0 | 0.0 | 0.0 | 0.0 | 2.43 | 0.0 | 4.0", "1.0 | 0.97 | 0.8 | 0.5 | -0.3 | -0.3 | 2.442 | 0.0 | 4.0", "2.5 | 2.39 | 4.7 | 1.2 | -0.6 | -0.6 | 2.459 | 0.0 | 4.0", "5.0 | 4.71 | 18.5 | 2.4 | -1.2 | -1.2 | 2.492 | 0.0 | 4.01", "7.5 | 6.99 | 40.9 | 3.7 | -1.8 | -1.8 | 2.533 | 0.0 | 4.04", "10.0 | 9.18 | 71.5 | 5.2 | -2.2 | -2.2 | 2.587 | 0.0 | 4.08", "12.5 | 11.1 | 109.5 | 7.0 | -2.5 | -2.5 | 2.654 | 0.0 | 4.11", "15.0 | 12.4 | 153.3 | 9.0 | -2.6 | -2.6 | 2.74 | 0.0 | 4.14", "17.5 | 13.0 | 200.7 | 11.2 | -2.7 | -2.7 | 2.864 | 0.0 | 4.16", "20.0 | 12.8 | 248.7 | 13.7 | -2.6 | -2.6 | 2.996 | 0.0 | 4.17", "22.5 | 11.2 | 293.3 | 16.8 | -2.4 | -2.4 | 3.295 | 0.0 | 4.26"]}, "path_PBEsol_strain_percent_and_stress_GPa": "0.0 -0.01; 1.0 0.9; 2.5 2.29; 5.0 4.54; 7.5 6.76; 10.0 8.9; 12.5 10.8; 15.0 12.2; 17.5 13.0; 19.1 13.2; 20.0 13.2; 21.2 12.9; 22.5 12.4", "path_RPBE_strain_percent_and_stress_GPa": "0.0 0.0; 1.0 0.83; 2.5 2.1; 5.0 4.1; 7.5 5.97; 10.0 7.62; 12.5 8.91; 15.0 9.63; 16.3 9.69; 17.5 9.66; 18.8 9.28; 20.0 8.14", "at_the_highest_stress_r2SCAN": {"space_group": "R3m (160)", "stresses_xx_yy_zz_yz_xz_xy_GPa_tension_positive": [0.0, 0.0, 13.0, 0.0, 0.0, 0.0], "bonds_in_the_cell_with_their_lengths_unstrained_and_here_ang": ["1 Mn–P: 2.43 to 2.86", "1 In–P: 2.54 to 2.93", "3 In–P: 2.55 to 2.90", "3 In–P: 2.56 to 2.89", "6 In–P: 2.56 to 2.61", "3 Mn–P: 2.43 to 2.47", "6 In–P: 2.55 to 2.58", "3 In–P: 2.54 to 2.56", "3 In–P: 2.55 to 2.57", "3 In–P: 2.56 to 2.56"], "structure": {"cell_ang": [[-4.03, -2.326, 7.947], [4.03, -2.326, 7.947], [0.0, 4.653, 7.947]], "atoms_ang": ["P 0.000 0.000 2.923", "In 0.000 2.301 4.042", "P 0.000 2.434 6.925", "In 1.993 -1.151 4.042", "P 2.108 -1.217 6.925", "In 2.017 1.165 7.980", "P 2.033 1.174 10.881", "In -1.993 -1.151 4.042", "P -2.108 -1.217 6.925", "In -2.017 1.165 7.980", "P -2.033 1.174 10.881", "In 0.000 -2.329 7.980", "P 0.000 -2.348 10.881", "In 0.000 0.000 11.901", "P 0.000 0.000 14.830", "Mn 0.000 0.000 0.060"]}}, "gaps_there_on_HSE06's_mesh_eV": {"HSE06": 0.0, "r2SCAN": 0.0}, "notes_on_the_results": {"doubts": ["HSE06's estimate is rough, since on its coarser k-mesh the same estimate of r²SCAN's own stress is 5% off."]}, "run_times": ["r²SCAN relaxation of the crystal, in VASP, 2 runs (2 atoms): 41 to 186 s each on 16 vCPUs (AMD EPYC, Intel Xeon).", "r²SCAN relaxations of the crystal with its guest, in VASP (16 atoms): 3,732 s on 32 vCPUs (AMD EPYC).", "r²SCAN relaxation of the crystal, in VASP (16 atoms): 8,081 s on 32 vCPUs (AMD EPYC).", "r²SCAN relaxations along the path, in VASP, 8 runs (16 atoms): 1,485 to 2,719 s each on 32 vCPUs (AMD EPYC, Intel Xeon).", "r²SCAN relaxations along the path, in VASP, 3 runs (2 atoms): 285 to 1,299 s each on 16 vCPUs (AMD EPYC).", "r²SCAN phonons and stiffness of the unstrained crystal, in VASP (32 atoms): 2,566 s on 32 vCPUs (AMD EPYC).", "r²SCAN phonons and stiffness of the strained crystal, in VASP (32 atoms): 4,723 s on 32 vCPUs (AMD EPYC).", "HSE06 single point at the peak, in VASP (16 atoms): 3,395 s on 32 vCPUs (Intel Xeon).", "r²SCAN single point at the peak, in VASP (16 atoms): 189 s on 32 vCPUs (AMD EPYC).", "PBEsol relaxation of the crystal, in VASP (16 atoms): 557 s on 32 vCPUs (AMD EPYC).", "PBEsol relaxations along the path, in VASP, 5 runs (16 atoms): 1,257 to 1,461 s each on 32 vCPUs (AMD EPYC, Intel Xeon).", "PBEsol relaxation of the crystal, in VASP (2 atoms): 33 s on 16 vCPUs (AMD EPYC).", "PBEsol relaxations along the path, in VASP (2 atoms): 421 s on 16 vCPUs (AMD EPYC).", "RPBE relaxation of the crystal, in VASP (16 atoms): 654 s on 32 vCPUs (AMD EPYC).", "RPBE relaxations along the path, in VASP, 5 runs (16 atoms): 1,223 to 2,128 s each on 32 vCPUs (AMD EPYC, Intel Xeon).", "RPBE relaxation of the crystal, in VASP (2 atoms): 25 s on 16 vCPUs (Intel Xeon).", "RPBE relaxations along the path, in VASP (2 atoms): 306 s on 16 vCPUs (AMD EPYC)."]}